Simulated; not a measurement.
{"formula": "InSnP14", "space_group": "Pnma", "property": "Bader charges", "method": {"name": "r²SCAN, with Bader's analysis of the density", "program": "our DFT code", "known_error": "In our tests on over 100 crystals, our DFT code's and VASP's mean charges of an element differed by 0.01 e in the median, and by about 0.3 e at most, in perchlorates, where our DFT code's match a calculation with all the electrons."}, "notes": ["Sites are numbered by element in the order of the structure's list, and are given only where an element's atoms differ by 0.05 e or more.", "A Bader charge is not an oxidation state: in a salt it's usually smaller, and in an alloy it also counts how the atoms share the space.", "Our own script averages the atoms' charges, and gives any maximum of the density on a bond between two like atoms of a non-metal or metalloid to those atoms.", "Electrons between the atoms, as in an electride, count as an atom's unless the density has a maximum there.", "The values leave out spin–orbit coupling."], "structure": {"cell": {"a": 13.204, "b": 9.806, "c": 11.081}, "sites": [["In", "4c", 0.1816, 0.25, 0.0065], ["Sn", "4c", 0.3368, 0.25, 0.4136], ["P", "4c", 0.0288, 0.25, 0.162], ["P", "4c", 0.0897, 0.25, 0.6098], ["P", "4c", 0.33, 0.25, 0.1651], ["P", "4c", 0.4492, 0.25, 0.7779], ["P", "8d", 0.0288, 0.5772, 0.1501], ["P", "8d", 0.0619, 0.0807, 0.2892], ["P", "8d", 0.0791, 0.5785, 0.5926], ["P", "8d", 0.135, 0.0433, 0.8674], ["P", "8d", 0.1799, 0.0761, 0.6787]], "relaxed_in": "r²SCAN", "starting_structure": "a guess, made by putting other elements into another crystal's structure, and relaxing or resizing it with learned potentials"}, "values": {"mean_charges_e": {"In": 0.89, "Sn": 0.81, "P": -0.12}, "charges_of_unlike_sites_e": {"P1": -0.41, "P2": -0.03, "P3": -0.36, "P4": -0.05, "P5": -0.05, "P6": -0.01, "P7": -0.01, "P8": -0.33, "P9": -0.03}, "mean_basin_volumes_Å3": {"In": 23.0, "Sn": 28.1, "P": 22.0}}, "ground_state": {"method": "r²SCAN", "program": "our DFT code", "energy_above_hull_meV_per_atom": 50, "magnetic_order": "none"}, "notes_on_the_results": {"notes": ["The remaining notes are on the crystal's structure and ground state.", "The ground state's Fermi level lies about 0.4 eV above a gap of about 1.3 eV, with 4 electrons between them for every 64 atoms."]}, "run_times": {"this_property": ["Our DFT code, r²SCAN single point with Bader charges (64 atoms, 72 k-points): 86 s on 16 vCPUs (AMD EPYC)."]}}